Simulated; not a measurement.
{"series": "Ordered monolayers: O–H* + R–SiMe₂(NMe₂) → O–SiMe₂R* + HNMe₂; hydroxylated wurtzite ZnO(0001), with 5.6 bridging OH per nm²; 2.77 molecules per nm²", "what_changes": "the tail", "about": "These values are gathered from the members' own records, and the series may have further members that aren't given here. A pair of members is compared in the methods that have both. The methods disagree on it if two put it in opposite orders, each by more than any stated margin, and it's otherwise too close to tell if one is within that margin. Signs are counted likewise. A percentage is null where the mean size is within the margin. Agreement between methods doesn't show that they're right.", "quantities": [{"quantity": "the energy of the equation, per molecule, in eV", "methods_and_checks": ["Plane-wave PAW DFT in VASP 6.6.1, at 0 K with no vibrations. rev-vdW-DF2 relaxed the structures, and r²SCAN+rVV10, optB88-vdW and BEEF-vdW are single points on those. These calculations missed our marks against measured monolayers, as their changes of work function are off by 69 to 87%, mostly too negative, and their energies are unchecked. A second, harder search of 55 random layers found a packing over 0.1 eV lower for 3 of them, by up to 0.3 eV (16%). It moved their changes of work function, which depend strongly on the packing, by about 0.14 eV (12%) on average, and by up to 1.6 eV."], "members": [{"member": "R = butyl", "rev-vdW-DF2": -1.13, "r²SCAN+rVV10": -1.26, "optB88-vdW": -1.37, "BEEF-vdW": -1.04}, {"member": "R = phenyl", "note": "One of the face's O has moved by 0.9 Å under the layer, and the values include that change of the face.", "rev-vdW-DF2": -1.01, "r²SCAN+rVV10": -1.16, "optB88-vdW": -1.28, "BEEF-vdW": -0.85}, {"member": "R = octyl", "rev-vdW-DF2": -1.29, "r²SCAN+rVV10": -1.42, "optB88-vdW": -1.68, "BEEF-vdW": -1.07}, {"member": "R = 1H,1H,2H,2H-perfluorodecyl", "rev-vdW-DF2": -1.51, "r²SCAN+rVV10": -1.74, "optB88-vdW": -2.08, "BEEF-vdW": -1.62}, {"member": "R = dodecyl", "rev-vdW-DF2": -1.66, "r²SCAN+rVV10": -1.76, "optB88-vdW": -2.17, "BEEF-vdW": -1.5}, {"member": "R = octadecyl", "rev-vdW-DF2": -2.16, "r²SCAN+rVV10": -2.28, "optB88-vdW": -2.88, "BEEF-vdW": -1.82}], "agreement": {"margin": 0.1, "all methods": {"on_each_member's_sign": {"agree": 6, "disagree": 0}, "on_each_pair's_order": {"agree": 12, "disagree": 1, "too_close_to_tell": 2}}, "r²SCAN+rVV10 against rev-vdW-DF2": {"on_each_member's_sign": {"agree": 6, "disagree": 0}, "on_each_pair's_order": {"agree": 13, "disagree": 0, "too_close_to_tell": 2}, "mean_difference": -0.143, "mean_absolute_difference_as_percent_of_the_mean_size": 9.8, "mean_absolute_difference_in_changes_between_members_as_percent_of_their_mean_size": 9.8}, "optB88-vdW against rev-vdW-DF2": {"on_each_member's_sign": {"agree": 6, "disagree": 0}, "on_each_pair's_order": {"agree": 13, "disagree": 0, "too_close_to_tell": 2}, "mean_difference": -0.45, "mean_absolute_difference_as_percent_of_the_mean_size": 30.8, "mean_absolute_difference_in_changes_between_members_as_percent_of_their_mean_size": 45.2}, "BEEF-vdW against rev-vdW-DF2": {"on_each_member's_sign": {"agree": 6, "disagree": 0}, "on_each_pair's_order": {"agree": 13, "disagree": 1, "too_close_to_tell": 1}, "mean_difference": 0.143, "mean_absolute_difference_as_percent_of_the_mean_size": 12.3, "mean_absolute_difference_in_changes_between_members_as_percent_of_their_mean_size": 34.9}}}, {"quantity": "the change of work function, in eV", "methods_and_checks": ["Plane-wave PAW DFT in VASP 6.6.1, at 0 K with no vibrations. rev-vdW-DF2 relaxed the structures, and r²SCAN+rVV10, optB88-vdW and BEEF-vdW are single points on those. These calculations missed our marks against measured monolayers, as their changes of work function are off by 69 to 87%, mostly too negative, and their energies are unchecked. A second, harder search of 55 random layers found a packing over 0.1 eV lower for 3 of them, by up to 0.3 eV (16%). It moved their changes of work function, which depend strongly on the packing, by about 0.14 eV (12%) on average, and by up to 1.6 eV."], "members": [{"member": "R = butyl", "rev-vdW-DF2": 0.79, "r²SCAN+rVV10": 0.84, "optB88-vdW": 0.79, "BEEF-vdW": 0.81}, {"member": "R = phenyl", "note": "One of the face's O has moved by 0.9 Å under the layer, and the values include that change of the face.", "rev-vdW-DF2": 1.18, "r²SCAN+rVV10": 1.26, "optB88-vdW": 1.18, "BEEF-vdW": 1.22}, {"member": "R = octyl", "rev-vdW-DF2": 0.76, "r²SCAN+rVV10": 0.82, "optB88-vdW": 0.76, "BEEF-vdW": 0.79}, {"member": "R = 1H,1H,2H,2H-perfluorodecyl", "rev-vdW-DF2": 1.84, "r²SCAN+rVV10": 1.91, "optB88-vdW": 1.84, "BEEF-vdW": 1.86}, {"member": "R = dodecyl", "rev-vdW-DF2": 0.77, "r²SCAN+rVV10": 0.83, "optB88-vdW": 0.78, "BEEF-vdW": 0.8}, {"member": "R = octadecyl", "rev-vdW-DF2": 0.76, "r²SCAN+rVV10": 0.82, "optB88-vdW": 0.76, "BEEF-vdW": 0.78}], "agreement": {"margin": 0.3, "all methods": {"on_each_member's_sign": {"agree": 6, "disagree": 0}, "on_each_pair's_order": {"agree": 9, "disagree": 0, "too_close_to_tell": 6}}, "r²SCAN+rVV10 against rev-vdW-DF2": {"on_each_member's_sign": {"agree": 6, "disagree": 0}, "on_each_pair's_order": {"agree": 9, "disagree": 0, "too_close_to_tell": 6}, "mean_difference": 0.0633, "mean_absolute_difference_as_percent_of_the_mean_size": 6.2, "mean_absolute_difference_in_changes_between_members_as_percent_of_their_mean_size": 2.7}, "optB88-vdW against rev-vdW-DF2": {"on_each_member's_sign": {"agree": 6, "disagree": 0}, "on_each_pair's_order": {"agree": 9, "disagree": 0, "too_close_to_tell": 6}, "mean_difference": 0.00167, "mean_absolute_difference_as_percent_of_the_mean_size": 0.2, "mean_absolute_difference_in_changes_between_members_as_percent_of_their_mean_size": 0.7}, "BEEF-vdW against rev-vdW-DF2": {"on_each_member's_sign": {"agree": 6, "disagree": 0}, "on_each_pair's_order": {"agree": 9, "disagree": 0, "too_close_to_tell": 6}, "mean_difference": 0.0267, "mean_absolute_difference_as_percent_of_the_mean_size": 2.6, "mean_absolute_difference_in_changes_between_members_as_percent_of_their_mean_size": 2.1}}}]}